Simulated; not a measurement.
{"formula": "H2Se", "space_group": "Pbcm", "property": "effective masses", "method": {"name": "r²SCAN+rVV10 without spin–orbit coupling or phonons, as the bare bands' conductivity masses, averaged over each edge's carriers at 300 K", "program": "The DFT code and BoltzTraP2 26.3.1", "known_error": "We have no test on crystals of molecules, whose masses depend strongly on the functional, and whose real carriers often hop as small polarons."}, "notes": ["A carrier's mass is the harmonic mean over directions.", "The distance to the next band is the least at one k-point, among the states within 0.1 eV of the edge.", "Coordinates of k are in the reciprocal axes of the conventional cell.", "The remaining notes are on the crystal's structure and ground state.", "In a crystal of molecules, the gap in r²SCAN+rVV10 was typically 35 to 45% narrower than by G₀W₀ in our tests."], "caution": "Some of these results are doubtful; see the notes after them.", "values": {"electron_mass_mₑ": 0.4, "electron_masses_by_direction_mₑ": {"along b": 0.29, "along a": 0.43, "along c": 0.63}, "electron_density_of_states_mass_mₑ": 0.49, "effective_density_of_conduction_states_at_300_K_per_cm3": 8.7e+18, "conduction_bottom_at": "Γ", "distance_to_the_next_conduction_band_eV": 0.19, "hole_mass_mₑ": 1.9, "hole_masses_by_direction_mₑ": {"along b": 1.4, "along c": 1.9, "along a": 2.5}, "hole_density_of_states_mass_mₑ": 4.8, "effective_density_of_valence_states_at_300_K_per_cm3": 2.7e+20, "valence_top_at": "near k = (0.48, 0, 0.4)", "distance_to_the_next_valence_band_eV": 0.0}, "structure": {"cell": {"a": 4.201, "b": 13.623, "c": 6.785}, "sites": [["H", "4d", 0.192, 0.2186, 0.25], ["H", "4d", 0.2172, 0.0613, 0.25], ["H", "8e", 0.3274, 0.6224, 0.5929], ["Se", "4d", 0.0376, 0.636, 0.25], ["Se", "4d", 0.4333, 0.3924, 0.25]], "relaxed_in": "r²SCAN+rVV10", "starting_structure": "a guess, made by putting other elements into another crystal's structure, and relaxing or resizing it with learned potentials"}, "ground_state": {"method": "r²SCAN+rVV10", "program": "dft", "energy_above_hull_meV_per_atom": 0, "magnetic_order": "none"}, "notes_on_the_results": {"notes": ["HSE06 puts the valence top at zone-boundary point k = (0.5, 0, 0), so the holes' masses may differ from these.", "With spin–orbit coupling the valence top is at Γ, so the holes' masses may differ from these."]}, "run_times": {"this_property": ["r²SCAN+rVV10 single point with band energies, 6 runs (24 atoms, 24 k-points): from 9 s (bands at 36 k-points) to 50 s (bands at 320 k-points) on 16 vCPUs (Intel Xeon), summing to 3.2 min.", "r²SCAN+rVV10 single point with band energies (24 atoms, 24 k-points, bands at 1 k-point): 12 s on 4 vCPUs (Intel Xeon).", "BoltzTraP2, band interpolation and Boltzmann transport (24 atoms, 14 bands, 710 irreducible k-points): 20 s on 4 vCPUs (Intel Xeon).", "Together these used 53 vCPU-minutes."]}}